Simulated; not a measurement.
{"formula": "Ra2CuSi2O7", "space_group": "P-42_1m", "property": "magnetic ground state among collinear orders", "method": {"name": "r²SCAN", "program": "dft", "known_error": "On insulators without a U in our tests, it told rightly whether a magnet has a net moment or is an antiferromagnet in 124 of 135, missed measured ordered moments by 0.4 μB on average, and gave an order to 9 of 22 that really have none."}, "notes": ["The moments are spins alone, and a site's is that within a sphere whose radius is about 0.4 of its atom's shortest bond.", "A label such as O3 counts that element's sites, in the structure's order.", "The values with spin–orbit coupling rest on a further run, with no atom moved and the spins started along c. All the others leave it out.", "Nearly all the compounds of Ra from which the hull is built are copies of like elements' compounds, so a missing competing phase is likelier than usual."], "caution": "Some of these results are doubtful; see the notes after them.", "structure": {"cell": {"a": 8.416, "c": 5.431}, "sites": [["Ra", "4e", 0.1677, 0.6677, 0.4916], ["Cu", "2a", 0, 0, 0], ["Si", "4e", 0.3668, 0.8668, 0.0194], ["O", "2c", 0, 0.5, 0.8795], ["O", "4e", 0.3669, 0.8669, 0.7244], ["O", "8f", 0.078, 0.1991, 0.8555]], "relaxed_in": "r²SCAN", "starting_structure": "a guess, made by putting other elements into another crystal's structure, with its cell estimated from like compounds, by learned potentials and a fit to DFT's volumes"}, "values": {"magnetic_order": "antiferromagnetic", "kind_of_order_is_decided_in_this_method": true, "net_moment_μB_per_formula_unit": 0.0, "site_moments_μB": {"Cu": [0.68, -0.68], "O3": [0.06, -0.06]}, "with_spin_orbit": {"sizes_of_spin_moments_μB": {"Cu": 0.68}}, "without_it_on_the_same_k_points": {"sizes_of_spin_moments_μB": {"Cu": 0.68}}, "list_of_orders": [{"order": "the ground state's order (spins opposed in none of the Cu–Cu pairs at 5.43 Å and all at 5.95 Å)", "energy_meV_per_magnetic_atom": -6.8}, {"order": "spins opposed in all of the Cu–Cu pairs at 5.43 Å and all at 5.95 Å", "energy_meV_per_magnetic_atom": -6.7}, {"order": "spins opposed in all of the Cu–Cu pairs at 5.43 Å and half at 5.95 Å", "energy_meV_per_magnetic_atom": -3.6}, {"order": "spins opposed in none of the Cu–Cu pairs at 5.43 Å and half at 5.95 Å", "energy_meV_per_magnetic_atom": -3.4}, {"order": "parallel spins", "energy_meV_per_magnetic_atom": 0}]}, "ground_state": {"method": "r²SCAN", "program": "dft", "energy_above_hull_meV_per_atom": 28}, "notes_on_the_results": {"notes": ["By their coarse meshes of k-points, the list's energies can be several meV off.", "Another structure of this formula, one built by analogy with a form of Ba₂CuSi₂O₇, in space group C2/c, lies 7 meV per atom below the crystal.", "Spins are parallel out to 5.43 Å, and opposed in all of the Cu–Cu pairs at 5.95 Å and in all at 8.06 Å. The spins form alternating (100) layers, 4.2 Å apart.", "This is the lowest state found from seven collinear starts. The list's distances and energies, per Cu, are from rougher runs with fewer k-points, on the structure relaxed from parallel spins. With the full k-points, and relaxed only where that promised a gain, this state lies 6.7 meV per Cu below parallel spins. Relaxing this order promised next to no gain, so its structure is the one to which the parallel start relaxed. The list leaves out further states, from 0.0 up.", "Without a U, the gap in r²SCAN of a compound with moments on an open d shell can be several times too narrow."]}}